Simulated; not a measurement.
{"film": "amorphous In–Ga–Zn oxide (In:Ga:Zn = 4:1:1)", "defect": "an added H₂ molecule", "series": "H₂ molecules in amorphous In–Ga–Zn oxide (In:Ga:Zn = 4:1:1), from site to site", "method": "Plane-wave PAW DFT in our DFT code, at the one k-point (¼, ¼, ¼) and at the film's own fixed lattice. r²SCAN found the structures, with the middle of a smooth cutoff at 330 eV in the searches and then at 540 eV. HSE06, DD-PBE0 and HISS are single points at those structures, at 510 eV. DD-PBE0 has 1/ε∞ = 0.257 of exact exchange, by the film's calculated ε∞, and HISS is a double range-separated hybrid. An even number of electrons was relaxed without spin, and then tested for a lower magnetic state in r²SCAN, but in the hybrids only at saddles with a narrow gap. \"HSE06, relaxed\" is no single point, but has each structure converged again in HSE06. At each charge DFT relaxed starting structures about the site, and for a full shell that stayed there a learned potential proposed more. The lowest form at the site was taken, which needn't be the lowest in the cell. Where hops were searched, it then settled, step by step, into any lower minimum that it reaches with its electrons kept, either over less than 0.2 eV or, if that minimum is no hop away, by a way no higher than its lowest hop. Values are for the settled form unless they say otherwise. Only intact H₂ was searched, and a split pair may lie lower. Its turning is treated as a harmonic vibration, which is crude in a wide void. A hop moves an O or H by over 1.5 Å to another site, or changes what an H is bonded to. It keeps any trapped electrons at every minimum and saddle on its way, and in r²SCAN has a barrier back of at least 0.15 eV. Its barrier is r²SCAN's highest saddle over the start, with no zero-point energy or correction for images. Where it has several, those within 0.1 eV of that one were tested too, and some lower ones, as where its prefactor is large. Its rate adds the waiting time over any of them that lengthens the wait by a quarter or more in some method. An untested one may still be the slowest. A rate is along that one way, and counts no time in any minimum but the start. A hop's end may fall further. A single hop may be undone, so these aren't the activation energies of diffusion. Climbing-image nudged elastic bands (NEBs) ran towards the likeliest neighbouring minima. A saddle was sought at each hump, and any that converged was relaxed down both sides, until saddles, or NEBs with no hump, joined the two ends, or a few rounds had run. The lowest hops found are given, with each sort of end in turn. Rates are from harmonic transition-state theory with quantum modes and no thermal expansion, times Skodje and Truhlar's tunnelling factor for a parabolic barrier. A prefactor is one saddle's rate divided by exp(−barrier/kT), so it includes the zero-point energy, which the barrier leaves out. Every method's rate has r²SCAN's prefactor, in which any other mode within 15 cm⁻¹ of zero counts as 15. The modes are the whole cell's, at the lower cutoff. Structures and charges are r²SCAN's. In, Ga and Zn count as bonded to O within 2.65, 2.35 and 2.5 Å, and to H within 2.45, 2.2 and 2.25. A bond to O is broken or made if it passes that by 0.15 Å on both sides. Coordinates are in Å from the O, the vacant site, the H or the middle of two H.", "film's_making": "The film is modelled by 7 cubic, periodic and stoichiometric cells of 174 atoms, with no surface and no hydrogen of their own. A learned potential cooled each from a melt, at 10 K/ps from 1,900 to 700 K, at no pressure. 1 more of this film's cells was dropped for beginning to crystallise. r²SCAN relaxed the cells to zero pressure, though a cube keeps a shear stress of about 1 GPa, and aged them: it put a vacancy (neutral, and +2) or a proton at each O, or a hydride beside each metal atom, relaxed, undid that and relaxed again, and kept any form that was over 0.04 eV lower with no O–O or metal–metal bond. A wider search can still find lower ones. A sputtered or ALD film isn't made so, and its structure may differ.", "known_errors": "At 34 sites r²SCAN's search was repeated with twice the effort and another seed. Of their 50 lowest barriers, 37 stayed within 0.05 eV. The rest moved by a median of 24%, and three several-fold, mostly as the defect began in another form. At the full cutoff and with opposite finite differences, 12 hops' r²SCAN prefactors moved by 0.08 of a decade (root mean square; 20%), but the harmonic approximation itself wasn't tested. Converged again in cells eight times as large, in r²SCAN at the lower cutoff, 61 barriers moved by 0.10 eV (root mean square; 12% of their mean), and most where the defect rearranges the film widely. Nine more had saddles whose filled level lay over r²SCAN's conduction edge or within 0.3 eV of it, and at least four of those ionised. Even with their electrons kept at the defect, the nine fell by 25% on average (17% in HSE06 at those structures), and two by over 75%. At the same structures, 31 r²SCAN barriers differed in VASP by 0.05 eV (root mean square; 6%). Against the RPA at the same structures, 36 barriers of defects with H were on average 12% lower in r²SCAN, and 7 to 8% in HSE06 and DD-PBE0, while HISS's scattered by 12%. For 24 of bare vacancies, the root mean square difference was 5% in HSE06 and DD-PBE0, 10% in r²SCAN and 14% in HISS.", "lab_check": "We found no measured barrier or rate that is known to be this defect's, so these values are unchecked. Models of films' anneals and transistors' drift that were built on like calculations have missed their tests against measurements.", "cell": {"atoms": "In48 Ga12 Zn12 O102", "side_Å": 13.17, "film's_density_g/cm³": 6.37}, "site": "cell 5, site 124, an O that was chosen beside its cell's widest void", "charges": [{"charge": "0", "start": {"hydrogen_is": "H₂", "hydrogen": [{"nearest_O_Å": 2.176, "other_H_Å": 0.756, "Bader_charge_e": 0.06}, {"nearest_O_Å": 2.911, "other_H_Å": 0.756, "Bader_charge_e": -0.08}]}, "search": "33 relaxations at neighbouring places, 21 NEBs and 23 saddles", "hops": [{"hop": "from H₂ to one H on metal and a hydroxyl", "saddles_on_the_way": 1, "H_moves_Å": [1.14, 0.76], "film's_change": {"furthest_move": "In by 0.33 Å"}, "saddle": {"its_unstable_mode_moves_most": "H", "hydrogen": [{"nearest_O_Å": 1.352, "next_O_Å": 2.71, "between_those_O_Å": 3.19, "nearest_O's_metals": "In at 2.14 Å (6 O), In at 2.15 Å (6 O), In at 2.22 Å (5 O)", "other_H_Å": 0.92, "Bader_charge_e": 0.36}, {"nearest_O_Å": 2.27, "its_metals": "In at 2.08 Å (5 O)", "other_H_Å": 0.92, "Bader_charge_e": -0.39}], "atoms_within_3.5_Å_of_the_moving_H_xyz": "H 0.00 0.00 0.00; H 0.38 -0.63 -0.55; O -0.65 0.91 0.75; In 1.46 -1.99 0.60; O 2.26 -0.15 1.50; In -1.48 -0.37 2.26; In -1.59 2.08 -0.77; O -0.08 -1.93 2.03; In 0.69 2.07 2.08; O 1.83 2.47 0.43; O 0.01 2.37 -2.19; In 3.10 0.93 -0.08; O -3.08 -1.16 1.13; O 2.70 0.56 -2.13; O -3.00 0.76 -1.61", "imaginary_wavenumber_cm⁻¹": 631}, "end": {"hydrogen_is": "one H on metal and a hydroxyl", "hydrogen": [{"nearest_O_Å": 1.004, "next_O_Å": 2.73, "between_those_O_Å": 3.18, "nearest_O's_metals": "In at 2.19 Å (6 O), In at 2.21 Å (6 O), In at 2.31 Å (6 O)", "other_H_Å": 1.443, "Bader_charge_e": 0.56}, {"nearest_O_Å": 2.441, "its_metals": "In at 1.86 Å (5 O)", "other_H_Å": 1.443, "Bader_charge_e": -0.48}]}, "end_over_the_start_eV": {"r²SCAN": -0.05, "HSE06": -0.14, "DD-PBE0": -0.14, "HISS": -0.14, "HSE06, relaxed": -0.14}, "barrier_eV": {"r²SCAN": 0.22, "HSE06": 0.24, "DD-PBE0": 0.24, "HISS": 0.3, "HSE06, relaxed": 0.24}, "barrier's_range_across_methods": {"eV": 0.08, "percent_of_their_mean": 33}, "zero-point_change_eV": -0.02, "rates": {"100 °C": {"prefactor_THz": 2.8, "log10_of_the_rate_per_second": {"r²SCAN": 9.5, "HSE06": 9.3, "DD-PBE0": 9.2, "HISS": 8.4, "HSE06, relaxed": 9.2}, "range_in_decades": 1.1, "H's_rate_over_D's": 2.2}, "250 °C": {"prefactor_THz": 1.6, "log10_of_the_rate_per_second": {"r²SCAN": 10.1, "HSE06": 9.9, "DD-PBE0": 9.9, "HISS": 9.3, "HSE06, relaxed": 9.9}, "range_in_decades": 0.8, "H's_rate_over_D's": 2.0}, "400 °C": {"prefactor_THz": 1.1, "log10_of_the_rate_per_second": {"r²SCAN": 10.4, "HSE06": 10.3, "DD-PBE0": 10.3, "HISS": 9.8, "HSE06, relaxed": 10.3}, "range_in_decades": 0.6, "H's_rate_over_D's": 1.9}}}, {"hop": "from H₂ to one H on metal and a hydroxyl", "saddles_on_the_way": 1, "H_moves_Å": [1.95, 0.28], "film's_change": {"furthest_move": "In by 0.63 Å", "move_over_0.5_Å": "1 In and 1 O", "bonds_made": "1 In–O"}, "saddle": {"its_unstable_mode_moves_most": "H", "hydrogen": [{"nearest_O_Å": 1.295, "next_O_Å": 2.78, "between_those_O_Å": 3.29, "nearest_O's_metals": "In at 2.15 Å (6 O), In at 2.23 Å (5 O), In at 2.24 Å (6 O)", "other_H_Å": 0.984, "Bader_charge_e": 0.38}, {"nearest_O_Å": 2.276, "its_metals": "In at 2.12 Å (5 O)", "other_H_Å": 0.984, "Bader_charge_e": -0.41}], "atoms_within_3.5_Å_of_the_moving_H_xyz": "H 0.00 0.00 0.00; H 0.88 0.37 0.23; O -1.10 -0.54 -0.42; In -0.60 -0.77 -2.49; O 1.40 -2.24 0.87; In -0.77 -2.67 0.18; In 2.34 -0.40 1.57; In -2.84 0.60 0.39; O 0.36 -2.52 -1.66; O -2.02 2.34 -0.52; O -2.20 0.44 2.26; O 0.85 -0.39 3.05; O 0.47 1.01 -3.03; O 0.26 2.59 1.95", "imaginary_wavenumber_cm⁻¹": 935}, "end": {"hydrogen_is": "one H on metal and a hydroxyl", "hydrogen": [{"nearest_O_Å": 0.977, "next_O_Å": 2.67, "between_those_O_Å": 2.92, "nearest_O's_metals": "In at 2.18 Å (6 O), In at 2.32 Å (6 O), In at 2.36 Å (6 O)", "other_H_Å": 1.949, "Bader_charge_e": 0.58}, {"nearest_O_Å": 2.844, "its_metals": "In at 1.82 Å (4 O)", "other_H_Å": 1.949, "Bader_charge_e": -0.46}]}, "end_over_the_start_eV": {"r²SCAN": 0.19, "HSE06": 0.16, "DD-PBE0": 0.15, "HISS": 0.18, "HSE06, relaxed": 0.14}, "barrier_eV": {"r²SCAN": 0.6, "HSE06": 0.67, "DD-PBE0": 0.68, "HISS": 0.8, "HSE06, relaxed": 0.67}, "barrier's_range_across_methods": {"eV": 0.2, "percent_of_their_mean": 29}, "zero-point_change_eV": -0.04, "rates": {"100 °C": {"prefactor_THz": 11.0, "log10_of_the_rate_per_second": {"r²SCAN": 4.9, "HSE06": 4.0, "DD-PBE0": 3.9, "HISS": 2.2, "HSE06, relaxed": 4.0}, "range_in_decades": 2.6, "H's_rate_over_D's": 3.5}, "250 °C": {"prefactor_THz": 4.0, "log10_of_the_rate_per_second": {"r²SCAN": 6.8, "HSE06": 6.2, "DD-PBE0": 6.1, "HISS": 4.9, "HSE06, relaxed": 6.2}, "range_in_decades": 1.9, "H's_rate_over_D's": 2.6}, "400 °C": {"prefactor_THz": 2.3, "log10_of_the_rate_per_second": {"r²SCAN": 7.8, "HSE06": 7.4, "DD-PBE0": 7.3, "HISS": 6.4, "HSE06, relaxed": 7.4}, "range_in_decades": 1.5, "H's_rate_over_D's": 2.3}}}, {"hop": "H₂ moves to another place", "saddles_on_the_way": 1, "H_moves_Å": [4.53, 4.42], "film's_change": {"furthest_move": "In by 0.28 Å"}, "saddle": {"its_unstable_mode_moves_most": "H", "hydrogen": [{"nearest_O_Å": 1.936, "its_metals": "In at 2.31 Å (5 O)", "other_H_Å": 0.743, "Bader_charge_e": 0.0}, {"nearest_O_Å": 1.896, "its_metals": "In at 2.15 Å (5 O), In at 2.39 Å (6 O)", "other_H_Å": 0.743, "Bader_charge_e": -0.02}], "atoms_within_3.5_Å_of_the_moving_H_xyz": "H 0.00 0.00 0.00; H -0.41 0.17 -0.60; O 1.60 -0.71 -0.83; O -1.31 0.89 1.60; In -0.65 2.22 -0.02; O -1.20 -2.07 -0.20; O -1.99 1.02 -1.20; In -2.59 -0.45 0.14; Zn 0.03 0.02 2.76; Ga 2.56 -0.78 0.72; O 0.71 2.23 -1.61; O 1.41 -1.30 2.10; In 0.50 -2.45 -1.42; In 2.05 0.76 -2.19; O 3.00 0.96 1.19", "imaginary_wavenumber_cm⁻¹": 187}, "end": {"hydrogen_is": "H₂", "hydrogen": [{"nearest_O_Å": 2.252, "its_metals": "In at 2.13 Å (5 O), Zn at 2.15 Å (4 O), In at 2.40 Å (5 O)", "other_H_Å": 0.78, "Bader_charge_e": -0.23}, {"nearest_O_Å": 1.595, "its_metals": "In at 2.26 Å (5 O)", "other_H_Å": 0.78, "Bader_charge_e": 0.19}]}, "end_over_the_start_eV": {"r²SCAN": 1.3, "HSE06": 1.32, "DD-PBE0": 1.31, "HISS": 1.36, "HSE06, relaxed": 1.31}, "barrier_eV": {"r²SCAN": 2.0, "HSE06": 1.92, "DD-PBE0": 1.91, "HISS": 1.81, "HSE06, relaxed": 1.92}, "barrier's_range_across_methods": {"eV": 0.19, "percent_of_their_mean": 10}, "zero-point_change_eV": 0.11, "rates": {"100 °C": {"prefactor_THz": 0.055, "log10_of_the_rate_per_second": {"r²SCAN": -16.3, "HSE06": -15.2, "DD-PBE0": -15.0, "HISS": -13.7, "HSE06, relaxed": -15.2}, "range_in_decades": 2.6, "H's_rate_over_D's": 0.8}, "250 °C": {"prefactor_THz": 0.11, "log10_of_the_rate_per_second": {"r²SCAN": -8.3, "HSE06": -7.5, "DD-PBE0": -7.3, "HISS": -6.4, "HSE06, relaxed": -7.5}, "range_in_decades": 1.8, "H's_rate_over_D's": 0.9}, "400 °C": {"prefactor_THz": 0.14, "log10_of_the_rate_per_second": {"r²SCAN": -3.8, "HSE06": -3.2, "DD-PBE0": -3.1, "HISS": -2.4, "HSE06, relaxed": -3.2}, "range_in_decades": 1.4, "H's_rate_over_D's": 1.0}}}]}], "note_on_the_runs": "A run of rough relaxations has up to four, with the time of all and the steps of the longest.", "run_times": ["rough r²SCAN relaxations of a search, in our DFT code, 9 runs (176 atoms): 99 to 639 s each on 8 vCPUs (AMD EPYC).", "rough r²SCAN bands, with their saddles and descents, in our DFT code, 21 runs (176 atoms): 517 to 2,295 s each on 8 vCPUs (AMD EPYC).", "r²SCAN saddle search and single point, in our DFT code, 3 runs (176 atoms): 296 to 389 s each on 8 vCPUs (AMD EPYC).", "single points in HSE06, DD-PBE0, HISS, with the search for lower states, in our DFT code, 6 runs (176 atoms): 45 to 54 s each on one H200.", "HSE06 saddle search and single point, in our DFT code, 3 runs (176 atoms): 37 to 42 s each on one H200.", "r²SCAN relaxation and single point, in our DFT code, 3 runs (176 atoms): 263 to 323 s each on 8 vCPUs (AMD EPYC).", "HSE06 relaxation and single point, in our DFT code, 3 runs (176 atoms): 24 to 27 s each on one H200.", "the whole cell's rough r²SCAN force constants, by finite differences, in our DFT code, 4 runs (176 atoms): 184 to 201 s each on one H200."]}